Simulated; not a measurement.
{"formula": "Hf2Rh5Al", "space_group": "Pbam", "property": "plasma frequency and Fermi velocity", "method": {"name": "r²SCAN", "program": "The DFT code and BoltzTraP2 26.3.1", "known_error": "In our tests on 28 metals, its plasma frequencies missed the measured ones by 13% in the median and were mostly too high, most of all in the magnets Fe and FeSn, at 1.7 and 2.6 times the measured."}, "notes": ["BoltzTraP2 interpolated the bands from 392 irreducible k-points. The sums over the Fermi surface are at 300 K, without spin–orbit coupling. The plasma frequency is Drude's, unscreened. All electrons are taken to have one mean free path λ, which isn't calculated. Correlations that make electrons heavier are left out."], "values": {"plasma_frequency_eV": 3.15, "rms_fermi_velocity_1e5_m_per_s": 3.24, "resistivity_times_mean_free_path_1e-16_ohm_m2": 17.5, "lowest_plasma_frequency_eV": 2.44, "highest_plasma_frequency_eV": 3.53, "resistivity_times_mean_free_path_along_best_axis_1e-16_ohm_m2": 14.4, "resistivity_times_mean_free_path_along_worst_axis_1e-16_ohm_m2": 30.4}, "structure": {"cell": {"a": 5.481, "b": 10.814, "c": 4.069}, "sites": [["Hf", "4g", 0.1802, 0.1394, 0], ["Rh", "2b", 0, 0, 0.5], ["Rh", "4g", 0.1864, 0.3923, 0], ["Rh", "4h", 0.0704, 0.7449, 0.5], ["Al", "2d", 0, 0.5, 0.5]], "relaxed_in": "r²SCAN", "starting_structure": "a guess, made by putting other elements into another crystal's structure, and relaxing or resizing it with learned potentials"}, "ground_state": {"method": "r²SCAN", "program": "dft", "energy_above_hull_meV_per_atom": 0, "magnetic_order": "none"}, "notes_on_the_results": {"notes": ["The plasma frequency is 3.53 eV along a, 3.37 along c and 2.44 along b, with a root mean square of 3.15. On their own k-mesh, these sums have 0.55 states per eV and atom at the Fermi level.", "The resistivity times λ is 14.4 × 10⁻¹⁶ Ω m² along c, 14.5 along a and 30.4 along b, with a harmonic mean of 17.5."]}, "run_times": {"this_property": ["r²SCAN single point with band energies, 5 runs (16 atoms, 180 k-points): from 11 s (bands at 64 k-points) to 72 s (bands at 320 k-points) on 16 vCPUs, summing to 2.5 min.", "BoltzTraP2, band interpolation and Boltzmann transport, 3 runs (16 atoms, 7 bands): from 4 s (64 irreducible k-points) to 5 s (165 irreducible k-points) on 4 vCPUs (AMD EPYC), summing to 13 s.", "Together these used 41 vCPU-minutes."]}}